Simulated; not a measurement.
{"material": "Pnma GeSe(100) on P2₁/m TiS₃(001)", "family": "junctions of semiconductors and insulators", "design": {"substrate": "TiS3", "film": "GeSe", "fit": 1}, "method": "One abrupt interface between two stoichiometric slabs in vacuum, at 0 K, with the film strained to the substrate. Each crystal was relaxed beforehand in r²SCAN+rVV10 in VASP. The learned potential PET-MAD ranked its faces and endings, and with D3 chose the arrangement, and but for a ferromagnet set the film's thinning and inner displacements and each slab's far face, which DFT holds as they are. r²SCAN+rVV10 in our DFT code (PAW, 480 eV, dipole correction) relaxed up to 6 Å on each side of the interface, and the same atoms of each slab alone, for up to three pairs of endings. The values are those of the pair with the highest work of separation less what its two cuts cost in the potential. Band edges are those of the unstrained bulk crystals in HSE06, plus any spin–orbit shift from r²SCAN in VASP, lined up by the atoms' potentials in each slab's middle, and followed to the interface along any field there.", "check_against_measurements": {"summary": "The valence offsets were compared with published measurements on 103 pairs, whatever face was measured, and the conduction offsets on 40, many of them derived from measured gaps. They were 0.91 and 0.93 eV off (root mean square). Half of the valence offsets were within 0.38 eV, but 19 missed by over 1 eV, and the worst by 3.9 eV. Sorted afterwards, those with a face that is said to be made neutral by a partly filled plane, or with a warning of a field, did no better than predicting no change, and those with a gap of over 6 eV were about 1.2 eV off. The work and the dipole are unchecked. About a fifth of the library was added after this comparison: most of its magnets, ordered alloys and semimetals, every crystal of over 24 atoms, and those with Pr, Nd or a noble gas.", "properties": {"valence offset": {"bar": "missed, with a mean error in a change of 0.92 eV, against a bar of 0.35 and 1.76 for predicting no change", "least_change_taken_as_resolved": "0.95 eV"}, "conduction offset": {"bar": "missed, with a mean error in a change of 0.70 eV, against a bar of 0.35 and 1.42 for predicting no change", "least_change_taken_as_resolved": "0.95 eV"}}}, "warnings": ["Nothing tests whether the two crystals would react, or whether this interface could be grown. Other faces, endings or oxygen contents can give very different values."], "caution": "Some of these results are doubtful; see the notes after them.", "substrate": {"formula": "TiS3", "space_group": "P2_1/m", "lattice_lengths_A": [4.988, 3.403, 8.81], "face": "(001)", "cells_in_the_ending": 1, "outer_planes_before_relaxing": "S₂, Ti at 1.5 Å, S at 2.4 Å", "hse06_gap_eV": 1.09, "spin_orbit_coupling_included": false, "bare_ionisation_energy_eV": 5.85, "bare_electron_affinity_eV": 4.76}, "film": {"formula": "GeSe", "space_group": "Pnma", "lattice_lengths_A": [10.904, 3.785, 4.571], "face": "(100)", "cells_in_the_ending": 1, "outer_planes_before_relaxing": "GeSe, GeSe at 2.6 Å", "hse06_gap_eV": 1.33, "spin_orbit_coupling_included": true, "bare_ionisation_energy_eV": 4.91, "bare_electron_affinity_eV": 3.58}, "fit": "4 cells of GeSe(100) on 4 of TiS₃(001), with [011] along [1-10], in 67.9 Å² and 176 atoms; the film is strained by +2.9% and −4.6% in the plane and +0.6% along its normal", "values": {"valence_offset_eV": 0.61, "conduction_offset_eV": 0.86, "work_of_separation_J_per_m2": 0.35, "shortest_distance_across_A": 3.3, "interface_dipole_eV": -0.32, "alignment": "staggered (type II), with the lower conduction edge in TiS₃ and the higher valence edge in GeSe"}, "standard_errors": {"valence_offset_eV": 0.2, "conduction_offset_eV": 0.2}, "definitions": {"valence_offset_eV": "The film's valence edge less the substrate's.", "conduction_offset_eV": "The film's conduction edge less the substrate's.", "work_of_separation_J_per_m2": "The energy to part the interface into two relaxed slabs, with the film still strained.", "shortest_distance_across_A": "The shortest distance between an atom of the substrate and one of the film.", "interface_dipole_eV": "How far joining raises the film's levels against the substrate's, from where a common vacuum level puts them.", "standard_errors": "Rough allowances for tied endings, a field in a slab or charge in r²SCAN's bands. They aren't statistical, and leave out the method's own error."}, "search": ["the learned potential PET-MAD, with D3's dispersion, relaxed 32 placings, and has a work of separation of 0.36 J/m² for this one", "TiS₃ ends, before relaxing and in one cell of its face, in S₂, Ti at 1.5 Å, S at 2.4 Å", "GeSe ends, before relaxing and in one cell of its face, in GeSe, GeSe at 2.6 Å"], "other_endings": [], "bonding": "shortest distance across 3.30 Å (Ge–S, the film's atom first); contacts within 1.17 times their covalent radii and 0.7 Å of both atoms' shortest: none", "structure": {"cell_A": [[3.403, 4.988, 0.0], [-10.209, 4.988, 0.0], [0.0, 0.0, 64.8]], "symbols": "S S Ti S S Ti S S S S Ti S S Ti S S S S Ti S S Ti S S S S Ti S S Ti S S S S Ti S S Ti S S S S Ti S S Ti S S S S Ti S S Ti S S S S Ti S S Ti S S S S Ti S S Ti S S S S Ti S S Ti S S S S Ti S S Ti S S S S Ti S S Ti S S Ge Se Se Ge Ge Se Se Ge Ge Se Se Ge Ge Se Se Ge Ge Se Se Ge Ge Se Se Ge Ge Se Se Ge Ge Se Se Ge Ge Se Se Ge Ge Se Se Ge Ge Se Se Ge Ge Se Se Ge Ge Se Se Ge Ge Se Se Ge Ge Se Se Ge Ge Se Se Ge Ge Se Se Ge Ge Se Se Ge Ge Se Se Ge Ge Se Se Ge", "substrate_atoms": 96, "positions_from_the_learned_potential_A": [[-9.35, 4.88, 6.84], [-5.96, 6.91, 6.84], [-4.25, 5.89, 8.34], [-4.25, 8.39, 9.24], [-5.95, 5.89, 10.1], [-5.96, 8.38, 11.0], [-4.25, 7.36, 12.49], [-7.66, 4.4, 12.51], [-5.96, 6.02, 15.55], [-5.96, 8.05, 15.58], [-4.25, 7.02, 17.06], [-7.66, 4.53, 17.96], [-5.96, 7.02, 18.84], [-5.96, 9.52, 19.73], [-4.25, 8.49, 21.22], [-4.25, 5.53, 21.25], [-5.96, 7.16, 24.28], [-5.96, 9.18, 24.31], [-4.25, 8.16, 25.8], [-4.25, 5.67, 26.69], [-5.95, 8.16, 27.56], [-5.95, 5.67, 28.45], [-7.67, 4.63, 29.91], [-4.24, 6.69, 29.95], [-5.95, 4.88, 6.84], [-2.56, 6.91, 6.84], [-0.85, 5.89, 8.34], [-4.25, 3.4, 9.24], [-2.55, 5.89, 10.1], [-5.96, 3.39, 11.0], [-4.25, 2.37, 12.49], [-4.25, 4.4, 12.51], [-2.55, 6.02, 15.55], [-5.96, 3.06, 15.58], [-0.85, 7.02, 17.06], [-4.25, 4.53, 17.96], [-2.55, 7.02, 18.84], [-5.96, 4.53, 19.73], [-4.25, 3.51, 21.22], [-0.85, 5.53, 21.25], [-2.55, 7.16, 24.28], [-5.96, 4.2, 24.31], [-4.25, 3.17, 25.8], [-0.85, 5.66, 26.7], [-5.95, 3.17, 27.56], [-2.56, 5.66, 28.46], [-4.28, 4.65, 29.96], [-0.84, 6.67, 29.96], [0.86, 4.88, 6.84], [0.84, 1.92, 6.84], [-7.66, 5.89, 8.34], [-7.66, 8.39, 9.24], [-9.36, 5.89, 10.1], [0.85, 3.39, 11.0], [-7.66, 7.36, 12.49], [2.55, 4.4, 12.51], [-9.36, 6.02, 15.55], [0.85, 3.06, 15.58], [-7.66, 7.02, 17.06], [2.55, 4.53, 17.96], [0.85, 2.03, 18.84], [0.85, 4.53, 19.73], [-7.66, 8.49, 21.22], [-7.66, 5.53, 21.25], [0.85, 2.17, 24.28], [0.85, 4.2, 24.31], [-7.66, 8.16, 25.8], [-7.65, 5.67, 26.69], [0.86, 3.17, 27.56], [-9.35, 5.67, 28.45], [2.55, 4.66, 29.97], [-7.64, 6.66, 29.98], [-2.55, 4.88, 6.84], [-2.56, 1.92, 6.84], [-0.85, 0.9, 8.34], [-0.85, 3.4, 9.24], [0.85, 5.89, 10.1], [-2.55, 3.39, 11.0], [-0.85, 2.37, 12.49], [-0.85, 4.4, 12.51], [0.85, 6.02, 15.55], [-2.55, 3.06, 15.58], [-0.85, 2.03, 17.06], [-0.85, 4.53, 17.96], [-2.55, 2.03, 18.84], [-2.55, 4.53, 19.73], [-0.85, 3.51, 21.22], [-0.85, 0.55, 21.25], [-2.55, 2.17, 24.28], [-2.55, 4.2, 24.31], [-0.85, 3.17, 25.8], [-0.85, 0.68, 26.69], [-2.55, 3.17, 27.56], [0.85, 5.66, 28.45], [-0.87, 4.64, 29.96], [-0.84, 1.7, 29.92], [-2.19, 1.73, 57.96], [-4.28, 3.2, 57.78], [-1.73, 1.93, 55.49], [-0.5, 4.22, 55.29], [0.07, 6.32, 52.46], [-2.12, 3.62, 52.2], [0.43, 2.38, 49.95], [-1.63, 3.83, 49.7], [-2.16, 1.66, 46.97], [-4.22, 3.11, 46.72], [-1.67, 1.86, 44.46], [-0.45, 4.16, 44.21], [0.07, 6.32, 41.49], [-2.12, 3.62, 41.24], [0.43, 2.38, 38.98], [-1.63, 3.83, 38.73], [-2.23, 1.78, 35.86], [-4.31, 3.24, 35.69], [-1.78, 1.97, 33.37], [-0.52, 4.27, 33.21], [-7.3, 4.23, 57.96], [-9.38, 5.69, 57.78], [-6.83, 4.42, 55.49], [-5.61, 6.71, 55.29], [-5.03, 8.81, 52.46], [-7.22, 6.11, 52.2], [-4.67, 4.87, 49.95], [-6.74, 6.32, 49.7], [-7.26, 4.16, 46.97], [-9.32, 5.6, 46.72], [-6.77, 4.36, 44.46], [-5.56, 6.65, 44.21], [-5.03, 8.81, 41.49], [-7.22, 6.11, 41.24], [-4.67, 4.87, 38.98], [-6.74, 6.32, 38.73], [-7.34, 4.28, 35.86], [-9.42, 5.72, 35.67], [-6.87, 4.48, 33.37], [-5.64, 6.76, 33.19], [-8.15, 7.97, 57.96], [-0.02, 4.45, 57.78], [-7.68, 8.17, 55.49], [-9.86, 5.47, 55.29], [0.92, 2.58, 52.46], [2.14, 4.87, 52.2], [-5.52, 8.61, 49.95], [2.62, 5.07, 49.7], [-8.11, 7.9, 46.97], [0.03, 4.36, 46.72], [-7.62, 8.1, 44.46], [-9.81, 5.4, 44.21], [0.92, 2.58, 41.49], [2.14, 4.87, 41.24], [-5.52, 8.61, 38.98], [2.62, 5.07, 38.73], [2.01, 3.03, 35.88], [-0.07, 4.48, 35.71], [-7.74, 8.22, 33.4], [0.31, 0.51, 33.18], [-3.04, 5.47, 57.96], [-5.13, 6.94, 57.78], [-2.58, 5.67, 55.49], [-4.76, 2.97, 55.29], [-4.18, 5.07, 52.46], [-2.97, 7.36, 52.2], [-0.42, 6.12, 49.95], [-2.48, 7.57, 49.7], [-3.01, 5.4, 46.97], [-5.07, 6.85, 46.72], [-2.52, 5.61, 44.46], [-4.71, 2.91, 44.21], [-4.18, 5.07, 41.49], [-2.97, 7.36, 41.24], [-0.42, 6.12, 38.98], [-2.48, 7.57, 38.73], [-3.08, 5.53, 35.85], [-5.16, 6.98, 35.68], [-2.61, 5.73, 33.35], [-4.77, 3.03, 33.19]], "relaxed_positions_A": [[-9.35, 4.88, 6.84], [-5.96, 6.91, 6.84], [-4.25, 5.89, 8.34], [-4.25, 8.39, 9.24], [-5.95, 5.89, 10.1], [-5.96, 8.38, 11.0], [-4.25, 7.36, 12.49], [-7.66, 4.4, 12.51], [-5.96, 6.02, 15.55], [-5.96, 8.05, 15.58], [-4.25, 7.02, 17.06], [-7.66, 4.53, 17.96], [-5.96, 7.02, 18.84], [-5.96, 9.52, 19.73], [-4.25, 8.49, 21.22], [-4.25, 5.53, 21.25], [-5.96, 7.16, 24.28], [-5.96, 9.18, 24.31], [-4.25, 8.16, 25.8], [-4.26, 5.66, 26.69], [-5.96, 8.16, 27.57], [-5.96, 5.67, 28.47], [-7.69, 4.64, 29.94], [-4.23, 6.69, 29.97], [-5.95, 4.88, 6.84], [-2.56, 6.91, 6.84], [-0.85, 5.89, 8.34], [-4.25, 3.4, 9.24], [-2.55, 5.89, 10.1], [-5.96, 3.39, 11.0], [-4.25, 2.37, 12.49], [-4.25, 4.4, 12.51], [-2.55, 6.02, 15.55], [-5.96, 3.06, 15.58], [-0.85, 7.02, 17.06], [-4.25, 4.53, 17.96], [-2.55, 7.02, 18.84], [-5.96, 4.53, 19.73], [-4.25, 3.51, 21.22], [-0.85, 5.53, 21.25], [-2.55, 7.16, 24.28], [-5.96, 4.2, 24.31], [-4.25, 3.17, 25.8], [-0.85, 5.67, 26.7], [-5.95, 3.17, 27.57], [-2.56, 5.67, 28.46], [-4.28, 4.65, 29.98], [-0.83, 6.68, 29.98], [0.86, 4.88, 6.84], [0.84, 1.92, 6.84], [-7.66, 5.89, 8.34], [-7.66, 8.39, 9.24], [-9.36, 5.89, 10.1], [0.85, 3.39, 11.0], [-7.66, 7.36, 12.49], [2.55, 4.4, 12.51], [-9.36, 6.02, 15.55], [0.85, 3.06, 15.58], [-7.66, 7.02, 17.06], [2.55, 4.53, 17.96], [0.85, 2.03, 18.84], [0.85, 4.53, 19.73], [-7.66, 8.49, 21.22], [-7.66, 5.53, 21.25], [0.85, 2.17, 24.28], [0.85, 4.2, 24.31], [-7.66, 8.16, 25.8], [-7.65, 5.67, 26.69], [0.85, 3.17, 27.57], [-9.35, 5.67, 28.46], [2.53, 4.65, 29.97], [-7.63, 6.67, 29.99], [-2.55, 4.88, 6.84], [-2.56, 1.92, 6.84], [-0.85, 0.9, 8.34], [-0.85, 3.4, 9.24], [0.85, 5.89, 10.1], [-2.55, 3.39, 11.0], [-0.85, 2.37, 12.49], [-0.85, 4.4, 12.51], [0.85, 6.02, 15.55], [-2.55, 3.06, 15.58], [-0.85, 2.03, 17.06], [-0.85, 4.53, 17.96], [-2.55, 2.03, 18.84], [-2.55, 4.53, 19.73], [-0.85, 3.51, 21.22], [-0.85, 0.55, 21.25], [-2.55, 2.17, 24.28], [-2.55, 4.2, 24.31], [-0.85, 3.17, 25.8], [-0.85, 0.68, 26.69], [-2.55, 3.17, 27.57], [0.85, 5.67, 28.46], [-0.88, 4.64, 29.96], [-0.82, 1.7, 29.94], [-2.3, 1.88, 57.91], [-4.39, 3.34, 57.73], [-1.84, 2.08, 55.44], [-0.61, 4.37, 55.25], [-0.04, 6.46, 52.41], [-2.23, 3.77, 52.15], [0.32, 2.52, 49.9], [-1.74, 3.97, 49.65], [-2.27, 1.81, 46.92], [-4.33, 3.26, 46.67], [-1.78, 2.01, 44.41], [-0.56, 4.3, 44.16], [-0.04, 6.46, 41.44], [-2.23, 3.77, 41.19], [0.32, 2.52, 38.93], [-1.74, 3.97, 38.68], [-2.23, 1.76, 35.86], [-4.3, 3.23, 35.69], [-1.77, 1.98, 33.36], [-0.51, 4.24, 33.21], [-7.41, 4.37, 57.91], [-9.49, 5.84, 57.73], [-6.94, 4.57, 55.44], [-5.72, 6.86, 55.25], [-5.14, 8.96, 52.41], [-7.33, 6.26, 52.15], [-4.78, 5.02, 49.9], [-6.84, 6.47, 49.65], [-7.37, 4.3, 46.92], [-9.43, 5.75, 46.67], [-6.88, 4.5, 44.41], [-5.67, 6.8, 44.16], [-5.14, 8.96, 41.44], [-7.33, 6.26, 41.19], [-4.78, 5.02, 38.93], [-6.84, 6.47, 38.68], [-7.33, 4.25, 35.87], [-9.41, 5.72, 35.68], [-6.86, 4.48, 33.37], [-5.64, 6.75, 33.2], [-8.26, 8.11, 57.91], [-0.13, 4.59, 57.73], [-7.79, 8.31, 55.44], [-9.97, 5.61, 55.25], [0.82, 2.72, 52.41], [2.03, 5.01, 52.15], [-5.63, 8.76, 49.9], [2.51, 5.22, 49.65], [-8.22, 8.04, 46.92], [-0.08, 4.5, 46.67], [-7.73, 8.25, 44.41], [-9.92, 5.55, 44.16], [0.82, 2.72, 41.44], [2.03, 5.01, 41.19], [-5.63, 8.76, 38.93], [2.51, 5.22, 38.68], [2.02, 3.0, 35.89], [-0.06, 4.47, 35.71], [-7.72, 8.22, 33.4], [0.32, 0.5, 33.19], [-3.15, 5.62, 57.91], [-5.24, 7.09, 57.73], [-2.69, 5.82, 55.44], [-4.87, 3.12, 55.25], [-4.29, 5.22, 52.41], [-3.08, 7.51, 52.15], [-0.53, 6.27, 49.9], [-2.59, 7.71, 49.65], [-3.12, 5.55, 46.92], [-5.18, 7.0, 46.67], [-2.63, 5.75, 44.41], [-4.82, 3.06, 44.16], [-4.29, 5.22, 41.44], [-3.08, 7.51, 41.19], [-0.53, 6.27, 38.93], [-2.59, 7.71, 38.68], [-3.07, 5.5, 35.84], [-5.15, 6.97, 35.68], [-2.6, 5.73, 33.34], [-4.76, 3.01, 33.2]], "largest_force_eV_per_A": 0.027}, "notes_on_the_results": {"warnings": ["In r²SCAN's narrower gaps the two crystals' bands overlap, so charge that passes between them may make the offsets too small."]}, "run_times": ["structure search with the learned potential PET-MAD and D3 (176 atoms): 244 s on 16 vCPUs (AMD EPYC).", "r²SCAN+rVV10 potentials and edges of a bulk crystal in our DFT code, 2 runs (8 atoms): 4 to 7 s each on 16 vCPUs (AMD EPYC).", "HSE06 band edges of a bulk crystal in our DFT code, 2 runs (8 atoms): 6 to 10 s each on 16 vCPUs (AMD EPYC).", "r²SCAN+rVV10 relaxation of a slab in our DFT code, 3 runs (80 to 176 atoms): 76 to 467 s each on 16 vCPUs (AMD EPYC).", "r²SCAN+rVV10 single point of a slab in our DFT code, 3 runs (80 to 176 atoms): 79 to 217 s each on 16 vCPUs (AMD EPYC, Intel Xeon)."]}